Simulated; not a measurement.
{"series": "Adsorption of N on hydroxylated HfO₂", "what_changes": "its form and face", "about": "These values are gathered from the members' own records, and the series may have further members that aren't given here. A pair of members is compared in the methods that have both. The methods disagree on it if two put it in opposite orders, each by more than any stated margin, and it's otherwise too close to tell if one is within that margin. Signs are counted likewise. A percentage is null where the mean size is within the margin. Agreement between methods doesn't show that they're right.", "quantities": [{"quantity": "adsorption energy, in eV", "methods_and_checks": ["Plane-wave PAW DFT, with one adsorbate in a periodic slab's cell. A learned potential proposed the poses, r²SCAN+rVV10 relaxed the best, and the other functionals took its lowest structure, which they relaxed again on metals and left as it was elsewhere, so another form may be lower in them. Each value is for the lowest structure found in which the adsorbate stays whole, counted from the clean slab and the free adsorbate, and is negative for binding. A member that reacted in every start, or in effect in its lowest structure, is missing. Reactions weren't searched for and no barrier was calculated, so a member with no remark on a lower product may be only metastable too. Members can also differ in their cell, as each one's coverage shows, and unlike surfaces in their slab's thickness and in how fully they're ended."], "members": [{"member": "hydroxylated monoclinic HfO₂(-111), with 2.3 terminal OH and 2.3 bridging OH per nm²", "note": "0.8 per nm²; N bonded to the surface's Hf at 2.20 Å, with 2 Hf–O bonds of the slab opened, reaching below the outermost atoms; its class is unchecked against measurements", "r²SCAN+rVV10": -1.66, "rev-vdW-DF2": -2.0, "RPBE-D3": -1.8, "HSE06-D3": -1.72, "ωB97M-V": -1.5}, {"member": "hydroxylated monoclinic HfO₂(001), with 7.6 bridging OH per nm²", "note": "0.9 per nm²; N bonded to the surface's Hf at 2.13 Å, hydrogen-bonded, with 1 Hf–O and 1 O–H bonds of the slab opened, reaching below the outermost atoms; its class is unchecked against measurements", "r²SCAN+rVV10": -1.59, "rev-vdW-DF2": -1.94, "RPBE-D3": -1.65, "HSE06-D3": -1.65, "ωB97M-V": -1.45}, {"member": "amorphous HfO₂ with 6.7 OH per nm²", "note": "0.8 per nm²; N bonded to the surface's Hf at 2.19 Å, with 1 Hf–O bond of the slab opened, reaching below the outermost atoms; its class is unchecked against measurements", "r²SCAN+rVV10": -1.67, "rev-vdW-DF2": -1.94, "RPBE-D3": -1.67, "HSE06-D3": -1.7, "ωB97M-V": -1.45}], "agreement": {"margin": 0.05, "all methods": {"on_each_member's_sign": {"agree": 3, "disagree": 0}, "on_each_pair's_order": {"agree": 0, "disagree": 0, "too_close_to_tell": 3}}, "rev-vdW-DF2 against r²SCAN+rVV10": {"on_each_member's_sign": {"agree": 3, "disagree": 0}, "on_each_pair's_order": {"agree": 1, "disagree": 0, "too_close_to_tell": 2}, "mean_difference": -0.32, "mean_absolute_difference_as_percent_of_the_mean_size": 19.5, "mean_absolute_difference_in_changes_between_members_as_percent_of_their_mean_size": 100.0}, "RPBE-D3 against r²SCAN+rVV10": {"on_each_member's_sign": {"agree": 3, "disagree": 0}, "on_each_pair's_order": {"agree": 1, "disagree": 0, "too_close_to_tell": 2}, "mean_difference": -0.0667, "mean_absolute_difference_as_percent_of_the_mean_size": 4.1, "mean_absolute_difference_in_changes_between_members_as_percent_of_their_mean_size": 175.0}, "HSE06-D3 against r²SCAN+rVV10": {"on_each_member's_sign": {"agree": 3, "disagree": 0}, "on_each_pair's_order": {"agree": 1, "disagree": 0, "too_close_to_tell": 2}, "mean_difference": -0.05, "mean_absolute_difference_as_percent_of_the_mean_size": 3.0, "mean_absolute_difference_in_changes_between_members_as_percent_of_their_mean_size": 37.5}, "ωB97M-V against r²SCAN+rVV10": {"on_each_member's_sign": {"agree": 3, "disagree": 0}, "on_each_pair's_order": {"agree": 0, "disagree": 0, "too_close_to_tell": 3}, "mean_difference": 0.173, "mean_absolute_difference_as_percent_of_the_mean_size": 10.6, "mean_absolute_difference_in_changes_between_members_as_percent_of_their_mean_size": 100.0}}}]}